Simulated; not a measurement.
{"material": "R3m InSe(0001) on Pmc2₁ ScAlN₂(010) [wurtzite (10-10)]", "family": "junctions of semiconductors and insulators", "design": {"substrate": "ScAlN2", "film": "InSe R3m", "fit": 1}, "method": "One abrupt interface between two stoichiometric slabs in vacuum, at 0 K, with the film strained to the substrate. Indices are on the axes of each space group's standard setting. Each crystal was relaxed beforehand in r²SCAN+rVV10 in VASP. The learned potential PET-MAD ranked its faces and endings, and with D3 chose the arrangement, and but for magnetic metals and some other magnets set the film's thinning and inner displacements and each slab's far face, which DFT holds as they are. r²SCAN+rVV10 in our DFT code (PAW, 480 eV, dipole correction) relaxed up to 6 Å on each side of the interface, and the same atoms of each slab alone, for up to three pairs of endings. The values are those of the pair with the highest work of separation less the cost of its two cuts, which is the potential's less what the bare slabs gain in DFT. Band edges are those of the unstrained bulk crystals in HSE06, plus any spin–orbit shift from r²SCAN in VASP, lined up by the atoms' potentials in each slab's middle, and followed to the interface along any field there.", "check_against_measurements": {"summary": "The valence offsets were compared with published measurements on 103 pairs, whatever face was measured, and the conduction offsets on 40, many of them derived from measured gaps. They were 0.91 and 0.93 eV off (root mean square). Half of the valence offsets were within 0.38 eV, but 19 missed by over 1 eV, and the worst by 3.9 eV. Sorted afterwards, those with a face that is said to be made neutral by a partly filled plane, or with a warning of a field, did no better than predicting no change, and those with a gap of over 6 eV were about 1.2 eV off. The work and the dipole are unchecked. About a fifth of the library was added after this comparison: most of its magnets, ordered alloys and semimetals, every crystal of over 24 atoms, and those with Pr, Nd or a noble gas.", "properties": {"valence offset": {"bar": "missed, with a mean error in a change of 0.92 eV, against a bar of 0.35 and 1.76 for predicting no change", "least_change_taken_as_resolved": "0.95 eV"}, "conduction offset": {"bar": "missed, with a mean error in a change of 0.70 eV, against a bar of 0.35 and 1.42 for predicting no change", "least_change_taken_as_resolved": "0.95 eV"}}}, "known_limit": "Our DFT code often warns that a k-mesh, which is shifted off Γ, lacks the crystal's symmetry. For 107 bulk crystals with that warning, the HSE06 gaps were within 0.1 eV of VASP's. Its effect on the slabs is untested.", "warnings": ["Under this face, ScAlN₂'s ordered cell has planes with unlike shares of Sc and Al, where a random alloy's are alike. So its bare levels and the values belong to this ordering and ending, and needn't be the alloy's.", "ScAlN₂ is a small ordered cell, which stands for a crystal whose mixed atoms are usually disordered. Its gap and band edges may differ from a random one's by a few tenths of an eV.", "Nothing tests how far the two crystals would react in time, or whether this interface could be grown. Other faces, endings or oxygen contents can give very different values."], "caution": "Some of these results are doubtful; see the notes after them.", "substrate": {"formula": "ScAlN2", "space_group": "Pmc2_1", "lattice_lengths_A": [3.322, 5.916, 4.934], "face": "(010)", "cells_in_the_ending": 1, "outer_planes_before_relaxing": "ScN, AlN at 1.0 Å, AlN at 2.8 Å", "on_the_relaxed_bare_face": "each element's outermost atom lies at a depth of 0.0 Å for Sc, 0.0 Å for N and 0.9 Å for Al", "hse06_gap_eV": 4.21, "r2scan_rvv10_gap_without_spin_orbit_coupling_eV": 3.37, "spin_orbit_coupling_included": false, "bare_ionisation_energy_eV": 4.51, "bare_electron_affinity_eV": 0.3}, "film": {"formula": "InSe", "space_group": "R3m", "lattice_lengths_A": [4.022, 4.022, 25.297], "face": "(0001)", "cells_in_the_ending": 1, "outer_planes_before_relaxing": "Se, In at 1.3 Å", "on_the_relaxed_bare_face": "each element's outermost atom lies at a depth of 0.0 Å for Se and 1.3 Å for In", "note": "The lattice lengths are the unstrained crystal's, and the bare levels the strained film's.", "hse06_gap_eV": 1.12, "r2scan_rvv10_gap_without_spin_orbit_coupling_eV": 0.8, "spin_orbit_coupling_included": true, "bare_ionisation_energy_eV": 5.61, "bare_electron_affinity_eV": 4.49}, "fit": "5 cells of InSe(0001) on 4 of ScAlN₂(010), with [10-10] along [100], in 65.6 Å² and 188 atoms; the film is strained by −1.9% and −4.6% in the plane and +2.2% along its normal", "values": {"valence_offset_eV": -0.48, "conduction_offset_eV": -3.57, "work_of_separation_J_per_m2": 0.63, "shortest_distance_across_A": 3.04, "interface_dipole_eV": 0.62, "alignment": "staggered (type II), with the lower conduction edge in InSe and the higher valence edge in ScAlN₂"}, "standard_errors": {"valence_offset_eV": 0.2, "conduction_offset_eV": 0.2, "interface_dipole_eV": 0.2}, "definitions": {"valence_offset_eV": "The film's valence edge less the substrate's.", "conduction_offset_eV": "The film's conduction edge less the substrate's.", "work_of_separation_J_per_m2": "The energy to part the interface into two relaxed slabs, with the film still strained.", "shortest_distance_across_A": "The shortest distance between an atom of the substrate and one of the film.", "interface_dipole_eV": "How far joining raises the film's levels against the substrate's, from where a common vacuum level puts them.", "standard_errors": "Rough allowances for tied endings, a field in a slab, charge in r²SCAN's bands or a semimetal's gap on the k-mesh. They aren't statistical, and leave out the method's own error."}, "search": ["the learned potential PET-MAD, with D3's dispersion, relaxed 32 placings, and has a work of separation of 0.76 J/m² for this one", "ScAlN₂ ends, before relaxing and in one cell of its face, in ScN, AlN at 1.0 Å, AlN at 2.8 Å", "InSe ends, before relaxing and in one cell of its face, in Se, In at 1.3 Å", "ScAlN₂'s indices are on its ordered cell's axes, and its (010) is the (10-10) face of its parent wurtzite"], "other_endings": [], "bonding": "shortest distance across 3.04 Å (Se–Sc, the film's atom first); contacts within 1.17 times their covalent radii and 0.7 Å of both atoms' shortest: Se–Sc 9.2 per nm² at 3.04–3.19 Å", "structure": {"cell_A": [[-6.643, 0.0, 0.0], [-3.322, -9.868, 0.0], [0.0, 0.0, 60.48]], "symbols": "Sc N Al N N Al N Sc Sc N Al N N Al N Sc Sc N Al N N Al N Sc Sc N Al N N Al N Sc Sc N Al N N Al N Sc Sc N Al N N Al N Sc Sc N Al N N Al N Sc Sc N Al N N Al N Sc Sc N Al N N Al N Sc Sc N Al N N Al N Sc Sc N Al N N Al N Sc Sc N Al N N Al N Sc Sc N Al N N Al N Sc Sc N Al N N Al N Sc Sc N Al N N Al N Sc Sc N Al N N Al N Sc Se In In Se Se In In Se Se In In Se Se In In Se Se In In Se Se In In Se Se In In Se Se In In Se Se In In Se Se In In Se Se In In Se Se In In Se Se In In Se Se In In Se Se In In Se", "substrate_atoms": 128, "positions_from_the_learned_potential_A": [[-6.65, -4.96, 6.86], [-6.65, -2.07, 6.89], [-4.99, -2.5, 7.72], [-4.99, -4.42, 7.87], [-4.99, -1.96, 9.54], [-4.99, -0.09, 9.66], [-6.65, -4.63, 10.56], [-6.65, -2.46, 10.61], [-6.64, -4.93, 12.68], [-6.64, -2.16, 12.73], [-4.98, -2.56, 13.65], [-4.98, -4.44, 13.77], [-4.98, -1.97, 15.43], [-4.98, -0.09, 15.54], [-6.64, -4.63, 16.47], [-6.64, -2.46, 16.52], [-6.64, -4.93, 18.59], [-6.64, -2.16, 18.64], [-4.98, -2.56, 19.57], [-4.98, -4.44, 19.69], [-4.98, -1.97, 21.34], [-4.98, -0.09, 21.46], [-6.64, -4.63, 22.39], [-6.64, -2.46, 22.43], [-6.64, -4.93, 24.5], [-6.64, -2.16, 24.55], [-4.98, -2.55, 25.48], [-4.98, -4.43, 25.56], [-4.97, -1.95, 27.27], [-4.98, -0.03, 27.37], [-6.64, -4.5, 28.16], [-6.64, -2.48, 28.34], [-3.33, -4.96, 6.86], [-3.33, -2.07, 6.89], [-1.67, -2.5, 7.72], [-1.67, -4.42, 7.87], [-1.67, -1.96, 9.54], [-1.67, -0.09, 9.66], [-3.33, -4.63, 10.56], [-3.33, -2.46, 10.61], [-3.32, -4.93, 12.68], [-3.32, -2.16, 12.73], [-1.66, -2.56, 13.65], [-1.66, -4.44, 13.77], [-1.66, -1.97, 15.43], [-1.66, -0.09, 15.54], [-3.32, -4.63, 16.47], [-3.32, -2.46, 16.52], [-3.32, -4.93, 18.59], [-3.32, -2.16, 18.64], [-1.66, -2.56, 19.57], [-1.66, -4.44, 19.69], [-1.66, -1.97, 21.34], [-1.66, -0.09, 21.46], [-3.32, -4.63, 22.39], [-3.32, -2.46, 22.43], [-3.32, -4.93, 24.5], [-3.32, -2.16, 24.55], [-1.65, -2.56, 25.48], [-1.66, -4.44, 25.55], [-1.65, -1.95, 27.25], [-1.65, -0.04, 27.36], [-3.31, -4.5, 28.16], [-3.3, -2.48, 28.33], [-3.33, -0.03, 6.86], [-6.65, -7.01, 6.89], [-4.99, -7.44, 7.72], [-4.99, -9.36, 7.87], [-4.99, -6.9, 9.54], [-4.99, -5.02, 9.66], [-6.65, -9.56, 10.56], [-6.65, -7.4, 10.61], [-6.64, -9.86, 12.68], [-6.64, -7.09, 12.73], [-4.98, -7.49, 13.65], [-4.98, -9.37, 13.77], [-4.98, -6.9, 15.43], [-4.98, -5.03, 15.54], [-6.64, -9.56, 16.47], [-6.64, -7.4, 16.52], [-6.64, -9.86, 18.59], [-6.64, -7.09, 18.64], [-4.98, -7.49, 19.57], [-4.98, -9.37, 19.69], [-4.98, -6.9, 21.34], [-4.98, -5.03, 21.46], [-6.64, -9.56, 22.39], [-6.64, -7.4, 22.43], [-6.64, -9.86, 24.5], [-6.64, -7.1, 24.55], [-4.98, -7.49, 25.47], [-4.98, -9.37, 25.55], [-4.98, -6.87, 27.24], [-4.98, -4.96, 27.37], [-6.63, -9.44, 28.16], [-6.62, -7.42, 28.32], [-6.65, -0.03, 6.86], [-3.33, -7.01, 6.89], [-8.31, -7.44, 7.72], [-8.31, -9.36, 7.87], [-8.31, -6.9, 9.54], [-8.31, -5.02, 9.66], [-3.33, -9.56, 10.56], [-3.33, -7.4, 10.61], [-3.32, -9.86, 12.68], [-3.32, -7.09, 12.73], [-8.3, -7.49, 13.65], [-8.3, -9.37, 13.77], [-8.3, -6.9, 15.43], [-8.3, -5.03, 15.54], [-3.32, -9.56, 16.47], [-3.32, -7.4, 16.52], [-3.32, -9.86, 18.59], [-3.32, -7.09, 18.64], [-8.3, -7.49, 19.57], [-8.3, -9.37, 19.69], [-8.3, -6.9, 21.34], [-8.3, -5.03, 21.46], [-3.32, -9.56, 22.39], [-3.32, -7.4, 22.43], [-9.96, -9.86, 24.5], [-3.31, -7.1, 24.55], [-8.3, -7.49, 25.49], [-8.3, -9.37, 25.56], [-8.3, -6.89, 27.27], [-8.3, -4.97, 27.37], [-3.32, -9.44, 28.16], [-3.33, -7.41, 28.32], [-7.21, -3.46, 53.62], [-6.13, -1.49, 52.28], [-6.13, -1.48, 49.5], [-3.89, -5.43, 48.16], [-6.11, -1.49, 45.0], [-5.03, -3.46, 43.66], [-5.03, -3.46, 40.88], [-6.11, -1.48, 39.54], [-5.01, -3.46, 36.38], [-3.92, -1.48, 35.07], [-3.91, -9.42, 32.22], [-5.01, -3.39, 30.92], [-3.89, -5.43, 53.62], [-2.81, -3.46, 52.28], [-2.81, -3.46, 49.5], [-7.21, -7.4, 48.16], [-2.79, -3.46, 45.0], [-8.35, -5.43, 43.66], [-8.35, -5.43, 40.88], [-2.79, -3.46, 39.54], [-8.33, -5.43, 36.38], [-7.25, -3.46, 35.05], [-3.93, -1.45, 32.31], [-8.32, -5.51, 30.89], [-3.89, -9.38, 53.62], [-2.81, -7.41, 52.28], [-2.81, -7.4, 49.5], [-3.89, -1.48, 48.16], [-2.79, -7.41, 45.0], [-8.35, -9.38, 43.66], [-8.35, -9.38, 40.88], [-2.79, -7.4, 39.54], [-8.33, -9.38, 36.38], [-7.24, -7.41, 35.07], [-3.91, -5.41, 32.24], [-8.31, -9.38, 30.89], [-7.21, -7.41, 53.62], [-6.13, -5.43, 52.28], [-6.13, -5.43, 49.5], [-3.89, -9.38, 48.16], [-6.11, -5.43, 45.0], [-5.03, -7.41, 43.66], [-5.03, -7.4, 40.88], [-6.11, -5.43, 39.54], [-5.01, -7.41, 36.38], [-3.93, -5.43, 35.04], [-7.27, -3.52, 32.27], [-5.02, -7.4, 30.9], [-3.89, -1.49, 53.62], [-6.13, -9.38, 52.28], [-6.13, -9.38, 49.5], [-7.21, -3.46, 48.16], [-6.11, -9.38, 45.0], [-1.71, -1.49, 43.66], [-1.7, -1.48, 40.88], [-6.11, -9.38, 39.54], [-1.69, -1.49, 36.38], [-3.94, -9.38, 35.03], [-7.29, -7.43, 32.33], [-1.7, -1.57, 30.86]], "relaxed_positions_A": [[-6.65, -4.96, 6.86], [-6.65, -2.07, 6.89], [-4.99, -2.5, 7.72], [-4.99, -4.42, 7.87], [-4.99, -1.96, 9.54], [-4.99, -0.09, 9.66], [-6.65, -4.63, 10.56], [-6.65, -2.46, 10.61], [-6.64, -4.93, 12.68], [-6.64, -2.16, 12.73], [-4.98, -2.56, 13.65], [-4.98, -4.44, 13.77], [-4.98, -1.97, 15.43], [-4.98, -0.09, 15.54], [-6.64, -4.63, 16.47], [-6.64, -2.46, 16.52], [-6.64, -4.93, 18.59], [-6.64, -2.16, 18.64], [-4.98, -2.56, 19.57], [-4.98, -4.44, 19.69], [-4.98, -1.97, 21.34], [-4.98, -0.09, 21.46], [-6.64, -4.63, 22.39], [-6.64, -2.46, 22.43], [-6.64, -4.93, 24.5], [-6.64, -2.15, 24.56], [-4.98, -2.56, 25.48], [-4.98, -4.43, 25.58], [-4.98, -1.97, 27.28], [-4.98, -0.05, 27.37], [-6.64, -4.54, 28.2], [-6.64, -2.49, 28.32], [-3.33, -4.96, 6.86], [-3.33, -2.07, 6.89], [-1.67, -2.5, 7.72], [-1.67, -4.42, 7.87], [-1.67, -1.96, 9.54], [-1.67, -0.09, 9.66], [-3.33, -4.63, 10.56], [-3.33, -2.46, 10.61], [-3.32, -4.93, 12.68], [-3.32, -2.16, 12.73], [-1.66, -2.56, 13.65], [-1.66, -4.44, 13.77], [-1.66, -1.97, 15.43], [-1.66, -0.09, 15.54], [-3.32, -4.63, 16.47], [-3.32, -2.46, 16.52], [-3.32, -4.93, 18.59], [-3.32, -2.16, 18.64], [-1.66, -2.56, 19.57], [-1.66, -4.44, 19.69], [-1.66, -1.97, 21.34], [-1.66, -0.09, 21.46], [-3.32, -4.63, 22.39], [-3.32, -2.46, 22.43], [-3.32, -4.93, 24.5], [-3.32, -2.15, 24.56], [-1.66, -2.56, 25.47], [-1.66, -4.44, 25.57], [-1.65, -1.97, 27.26], [-1.65, -0.06, 27.38], [-3.31, -4.54, 28.2], [-3.31, -2.49, 28.32], [-3.33, -0.03, 6.86], [-6.65, -7.01, 6.89], [-4.99, -7.44, 7.72], [-4.99, -9.36, 7.87], [-4.99, -6.9, 9.54], [-4.99, -5.02, 9.66], [-6.65, -9.56, 10.56], [-6.65, -7.4, 10.61], [-6.64, -9.86, 12.68], [-6.64, -7.09, 12.73], [-4.98, -7.49, 13.65], [-4.98, -9.37, 13.77], [-4.98, -6.9, 15.43], [-4.98, -5.03, 15.54], [-6.64, -9.56, 16.47], [-6.64, -7.4, 16.52], [-6.64, -9.86, 18.59], [-6.64, -7.09, 18.64], [-4.98, -7.49, 19.57], [-4.98, -9.37, 19.69], [-4.98, -6.9, 21.34], [-4.98, -5.03, 21.46], [-6.64, -9.56, 22.39], [-6.64, -7.4, 22.43], [-6.64, -9.87, 24.5], [-6.64, -7.09, 24.56], [-4.98, -7.5, 25.47], [-4.98, -9.37, 25.58], [-4.98, -6.9, 27.25], [-4.98, -4.98, 27.38], [-6.64, -9.46, 28.2], [-6.62, -7.41, 28.31], [-6.65, -0.03, 6.86], [-3.33, -7.01, 6.89], [-8.31, -7.44, 7.72], [-8.31, -9.36, 7.87], [-8.31, -6.9, 9.54], [-8.31, -5.02, 9.66], [-3.33, -9.56, 10.56], [-3.33, -7.4, 10.61], [-3.32, -9.86, 12.68], [-3.32, -7.09, 12.73], [-8.3, -7.49, 13.65], [-8.3, -9.37, 13.77], [-8.3, -6.9, 15.43], [-8.3, -5.03, 15.54], [-3.32, -9.56, 16.47], [-3.32, -7.4, 16.52], [-3.32, -9.86, 18.59], [-3.32, -7.09, 18.64], [-8.3, -7.49, 19.57], [-8.3, -9.37, 19.69], [-8.3, -6.9, 21.34], [-8.3, -5.03, 21.46], [-3.32, -9.56, 22.39], [-3.32, -7.4, 22.43], [-9.96, -9.87, 24.5], [-3.32, -7.09, 24.56], [-8.3, -7.49, 25.48], [-8.3, -9.37, 25.57], [-8.3, -6.9, 27.28], [-8.3, -4.99, 27.37], [-3.32, -9.46, 28.2], [-3.33, -7.41, 28.32], [-7.24, -3.48, 53.59], [-6.16, -1.5, 52.25], [-6.16, -1.5, 49.47], [-3.91, -5.45, 48.13], [-6.14, -1.5, 44.97], [-5.05, -3.47, 43.63], [-5.05, -3.47, 40.85], [-6.13, -1.5, 39.51], [-5.03, -3.47, 36.35], [-3.94, -1.49, 35.03], [-3.86, -9.42, 32.17], [-4.99, -3.4, 30.88], [-3.91, -5.45, 53.59], [-2.83, -3.48, 52.25], [-2.83, -3.47, 49.47], [-7.24, -7.42, 48.13], [-2.81, -3.47, 44.97], [-8.38, -5.45, 43.63], [-8.37, -5.45, 40.85], [-2.81, -3.47, 39.51], [-8.35, -5.45, 36.35], [-7.27, -3.48, 35.02], [-3.94, -1.42, 32.26], [-8.3, -5.49, 30.79], [-3.91, -9.4, 53.59], [-2.83, -7.42, 52.25], [-2.83, -7.42, 49.47], [-3.91, -1.5, 48.13], [-2.81, -7.42, 44.97], [-8.38, -9.4, 43.63], [-8.37, -9.39, 40.85], [-2.81, -7.42, 39.51], [-8.35, -9.39, 36.35], [-7.26, -7.42, 35.03], [-3.87, -5.41, 32.19], [-8.3, -9.38, 30.77], [-7.24, -7.42, 53.59], [-6.16, -5.45, 52.25], [-6.16, -5.45, 49.47], [-3.91, -9.39, 48.13], [-6.14, -5.45, 44.97], [-5.05, -7.42, 43.63], [-5.05, -7.42, 40.85], [-6.13, -5.45, 39.51], [-5.03, -7.42, 36.35], [-3.96, -5.44, 35.0], [-7.25, -3.53, 32.22], [-5.02, -7.41, 30.9], [-3.91, -1.5, 53.59], [-6.16, -9.4, 52.25], [-6.16, -9.39, 49.47], [-7.24, -3.47, 48.13], [-6.14, -9.39, 44.97], [-1.73, -1.5, 43.63], [-1.73, -1.5, 40.85], [-6.13, -9.39, 39.51], [-1.71, -1.5, 36.35], [-3.96, -9.4, 34.99], [-7.32, -7.44, 32.28], [-1.69, -1.55, 30.85]], "largest_force_eV_per_A": 0.035}, "notes_on_the_results": {"warnings": ["In r²SCAN's narrower gaps the two crystals' bands overlap, so charge that passes between them may make the offsets too small."]}, "run_times": ["structure search with the learned potential PET-MAD and D3 (188 atoms): 271 s on 16 vCPUs (AMD EPYC).", "r²SCAN+rVV10 potentials and edges of a bulk crystal in our DFT code, 2 runs (4 to 8 atoms): 4 to 8 s each on 16 vCPUs (AMD EPYC, Intel Xeon).", "HSE06 band edges of a bulk crystal in our DFT code, 2 runs (4 to 8 atoms): 5 to 13 s each on 16 vCPUs (AMD EPYC).", "r²SCAN+rVV10 relaxation of a slab in our DFT code, 3 runs (60 to 188 atoms): 91 to 686 s each on 16 vCPUs (AMD EPYC, Intel Xeon).", "r²SCAN+rVV10 single point of a slab in our DFT code, 3 runs (60 to 188 atoms): 36 to 300 s each on 16 vCPUs (AMD EPYC)."]}